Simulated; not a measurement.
{"material": "amorphous Si₁₀As₆Te₆₂.₂Se₂₁.₈", "family": "chalcogenide glasses", "design": {"Ge": 0, "As": 6, "Sb": 0, "Si": 10, "Ga": 0, "chalcogens": {"Te": 74, "Se": 26}}, "nominal_atomic_percent": {"Si": 10, "As": 6, "Te": 62.16, "Se": 21.84}, "method": "One small cell of this glass, which a learned potential quenched from the melt. r²SCAN-D3 in the DFT code relaxed the atoms without spin, in a cell whose volume the potential had set, and HSE06 was run on the result. A gap lies between a cell's highest filled and lowest empty levels at Γ. The gap without tail states leaves about four orbitals per hundred atoms out of each band. The formation energy is from the elements' crystals, with no correction. The quench is many orders of magnitude faster than any real melt's, and the glass has no hydrogen or pores, so a deposited film may be denser or lighter. This composition may crystallise or unmix when it is really melted. In tests r²SCAN-D3 lowered the potential's resting cells by 20 to 75 meV/atom, so the potential's structures are approximate.", "check_against_measurements": "None of these values has been checked against measurements.", "atoms_in_the_cell": {"As": 4, "Se": 17, "Si": 8, "Te": 49}, "shows_crystalline_order": false, "formation_energy_ev_per_atom": -0.023, "r2scan_gap_ev": 0.717, "r2scan_gap_without_tail_states_ev": 1.102, "hse06_gap_ev": 1.098, "hse06_gap_without_tail_states_ev": 1.474, "relaxation": {"converged": true, "steps": 17, "energy_change_ev": -2.938, "largest_force_left_ev_per_angstrom": 0.05}, "structure_from_the_learned_potential": {"cubic_cell_side_angstrom": 13.964, "positions_angstrom": {"As": [[8.458, 1.926, 0.168], [12.955, 5.297, 10.166], [9.159, 11.569, 6.569], [10.507, 12.839, 0.656]], "Se": [[8.237, 3.29, 9.902], [11.483, 10.941, 6.908], [13.135, 0.393, 8.099], [9.987, 1.56, 7.435], [0.809, 12.634, 5.266], [13.198, 7.901, 12.582], [13.408, 10.78, 10.019], [1.349, 0.881, 11.14], [10.443, 8.362, 9.587], [0.02, 7.183, 9.021], [8.436, 0.556, 12.124], [9.812, 9.582, 13.128], [9.783, 11.782, 10.162], [0.606, 3.77, 9.182], [11.617, 1.969, 10.888], [10.601, 1.243, 1.052], [11.229, 4.965, 8.476]], "Si": [[7.833, 1.996, 8.054], [13.66, 1.8, 9.84], [1.184, 0.039, 7.089], [9.182, 9.72, 10.93], [11.324, 10.424, 9.124], [2.409, 11.327, 6.268], [10.401, 2.976, 9.207], [0.157, 8.703, 10.726]], "Te": [[0.068, 5.702, 5.725], [3.778, 3.053, 2.449], [7.839, 2.668, 3.447], [6.726, 13.738, 8.386], [4.811, 6.349, 13.422], [4.69, 11.114, 5.168], [7.095, 12.591, 13.21], [10.912, 5.348, 0.928], [8.476, 9.562, 4.962], [1.873, 1.36, 3.584], [4.996, 3.009, 12.438], [9.179, 4.279, 13.06], [0.301, 0.298, 13.421], [7.26, 8.024, 6.903], [1.056, 9.064, 3.693], [5.888, 10.003, 8.232], [3.496, 8.283, 0.987], [9.233, 7.29, 2.185], [9.752, 4.312, 4.616], [1.281, 6.313, 1.525], [2.725, 12.545, 8.449], [4.644, 3.931, 8.565], [7.838, 8.073, 13.815], [13.606, 4.363, 3.336], [13.372, 10.226, 0.303], [4.393, 1.177, 0.425], [4.061, 12.201, 2.643], [12.681, 12.425, 2.04], [2.163, 2.204, 6.227], [6.344, 3.258, 6.442], [5.967, 6.53, 3.867], [6.723, 9.145, 10.844], [11.825, 2.507, 4.524], [6.541, 4.689, 1.84], [3.531, 6.608, 10.872], [3.543, 5.491, 4.762], [1.566, 11.525, 13.172], [4.69, 12.624, 11.795], [3.665, 6.304, 7.476], [12.25, 8.698, 3.449], [13.24, 3.022, 0.18], [5.572, 10.36, 1.229], [1.419, 9.026, 6.452], [4.976, 1.006, 10.286], [8.667, 12.05, 2.474], [1.412, 4.561, 13.362], [2.637, 9.226, 11.139], [11.663, 7.143, 5.652], [9.555, 13.435, 4.689]]}}, "structure_relaxed_by_dft": {"cubic_cell_side_angstrom": 13.964, "positions_angstrom": {"As": [[8.406, 1.907, 0.349], [12.825, 5.221, 10.169], [9.642, 11.025, 6.427], [10.822, 13.07, 0.607]], "Se": [[8.089, 3.478, 9.69], [12.04, 10.764, 6.74], [13.033, 0.467, 7.978], [9.817, 1.54, 7.365], [0.81, 12.866, 5.217], [13.415, 7.828, 12.683], [13.819, 10.617, 9.973], [1.092, 0.656, 11.096], [10.454, 8.621, 9.417], [13.942, 7.043, 9.049], [8.385, 0.411, 12.487], [9.794, 9.937, 12.907], [10.45, 12.093, 9.923], [0.563, 3.726, 9.359], [11.458, 2.093, 10.823], [10.549, 1.359, 1.475], [11.15, 5.009, 8.413]], "Si": [[7.654, 1.901, 8.076], [13.531, 1.714, 9.86], [1.141, 0.211, 7.079], [9.396, 10.212, 10.692], [11.756, 10.448, 8.981], [2.576, 11.672, 6.111], [10.256, 3.036, 9.09], [0.363, 8.518, 10.771]], "Te": [[0.343, 5.619, 5.62], [3.834, 2.793, 2.883], [8.105, 2.532, 4.104], [7.016, 13.677, 9.108], [5.089, 6.509, 13.827], [4.736, 12.243, 4.958], [6.818, 12.58, 13.678], [10.749, 5.415, 0.671], [8.995, 8.962, 4.938], [1.068, 1.786, 3.623], [3.622, 3.123, 12.671], [9.098, 4.076, 12.954], [0.174, 13.878, 13.585], [6.888, 8.002, 6.607], [0.899, 9.573, 3.376], [6.217, 10.406, 7.766], [3.358, 8.231, 1.1], [8.89, 7.279, 1.683], [9.781, 4.818, 4.831], [1.54, 5.923, 1.569], [2.738, 12.736, 8.392], [4.167, 3.345, 8.551], [7.702, 8.288, 13.364], [13.472, 4.188, 3.248], [13.226, 10.125, 0.308], [3.952, 1.204, 0.643], [3.468, 11.85, 2.485], [12.89, 12.617, 2.113], [2.158, 2.388, 6.187], [6.039, 2.701, 6.328], [6.234, 6.298, 3.834], [6.881, 10.125, 10.463], [11.661, 2.839, 4.988], [6.504, 3.957, 2.297], [3.951, 6.47, 11.162], [3.69, 5.896, 4.922], [1.608, 11.401, 13.441], [4.417, 12.739, 12.062], [4.039, 6.043, 7.657], [12.238, 8.407, 3.13], [12.937, 2.835, 0.297], [5.468, 10.317, 1.272], [1.885, 9.248, 5.961], [5.066, 1.05, 10.672], [9.093, 11.689, 2.113], [1.086, 4.494, 13.208], [2.916, 8.952, 10.818], [11.949, 7.105, 5.57], [9.45, 12.912, 4.569]]}}, "run_times": ["a learned potential's quench at 0.5 K/ps in LAMMPS, 4 melts to a run, 4 runs (399 to 401 atoms): 3,768 to 8,139 s each on 4 vCPUs (AMD EPYC, Intel Xeon).", "a learned potential's quench of 6 small cells in LAMMPS (78 atoms): 182 s on 4 vCPUs (AMD EPYC).", "r²SCAN-D3 relaxation, 6 runs (77 to 83 atoms): 154 to 567 s each on 16 vCPUs (AMD EPYC).", "r²SCAN-D3 single point, 6 runs (77 to 83 atoms): 8 to 24 s each on 16 vCPUs (AMD EPYC, Intel Xeon).", "HSE06 single point, 6 runs (77 to 83 atoms): 49 to 77 s each on 16 vCPUs (Intel Xeon)."]}